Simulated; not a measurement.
{"formula": "Ac4B4Br5", "space_group": "C2/m", "property": "plasma frequency and Fermi velocity", "method": {"name": "r²SCAN+rVV10", "program": "The DFT code and BoltzTraP2 26.3.1", "known_error": "In our tests on 28 metals, its plasma frequencies missed the measured ones by 13% in the median and were mostly too high, most of all in the magnets Fe and FeSn, at 1.7 and 2.6 times the measured."}, "notes": ["BoltzTraP2 interpolated the bands from 457 irreducible k-points. The sums over the Fermi surface are at 300 K, without spin–orbit coupling. The plasma frequency is Drude's, unscreened. All electrons are taken to have one mean free path λ, which isn't calculated. Correlations that make electrons heavier are left out."], "caution": "Some of these results are doubtful; see the notes after them.", "structure": {"cell": {"a": 17.825, "b": 4.366, "c": 10.03, "beta": 120.98}, "sites": [["Ac", "4i", 0.1578, 0, 0.2338], ["Ac", "4i", 0.4382, 0, 0.1957], ["B", "4g", 0, 0.3161, 0], ["B", "4i", 0.0228, 0, 0.9286], ["Br", "2c", 0, 0, 0.5], ["Br", "4i", 0.241, 0, 0.847], ["Br", "4i", 0.3525, 0, 0.5488]], "relaxed_in": "r²SCAN+rVV10", "starting_structure": "a guess, made by putting other elements into another crystal's structure, and relaxing or resizing it with learned potentials"}, "values": {"plasma_frequency_eV": 1.75, "rms_fermi_velocity_1e5_m_per_s": 9.12, "resistivity_times_mean_free_path_1e-16_ohm_m2": 146, "lowest_plasma_frequency_eV": 0.05, "highest_plasma_frequency_eV": 2.99, "resistivity_times_mean_free_path_along_best_axis_1e-16_ohm_m2": 50.0, "resistivity_times_mean_free_path_along_worst_axis_1e-16_ohm_m2": null}, "ground_state": {"method": "r²SCAN+rVV10", "program": "dft", "energy_above_hull_meV_per_atom": 0, "magnetic_order": "none"}, "notes_on_the_results": {"notes": ["The plasma frequency is 2.99 eV along b, 0.46 along c and 0.05 normal to the bc plane, with a root mean square of 1.75. On their own k-mesh, these sums have 0.036 states per eV and atom at the Fermi level.", "The resistivity times λ is 50.0 × 10⁻¹⁶ Ω m² along b, 2100 along c and 89000 normal to the bc plane, with a harmonic mean of 146. A product of over 999 isn't given as a value, since it is only rough, and the k-mesh's noise can make it far too low.", "A plasma frequency under 0.2 eV may be mostly the k-mesh's noise.", "Its free electrons move almost only along one direction. Such a metal often opens a gap by a Peierls distortion, which needs a larger cell or less symmetry than the relaxation allows.", "The remaining notes are on the crystal's structure and ground state.", "The crystal's relaxation moved far from the starting structure.", "The crystal's relaxation began in space group C2/m with 26 atoms in the primitive cell, and ended within 0.03 Å of a smaller cell in that group."]}, "run_times": {"this_property": ["r²SCAN+rVV10 single point with band energies, 5 runs (13 atoms, 135 k-points): from 25 s (bands at 320 k-points) to 67 s (bands at 457 k-points) on 16 vCPUs, summing to 4.7 min.", "BoltzTraP2, band interpolation and Boltzmann transport, 3 runs (13 atoms, 3 bands): from 2 s (457 irreducible k-points) to 3 s (184 irreducible k-points) on 4 vCPUs (AMD EPYC), summing to 8 s.", "Together these used 75 vCPU-minutes."]}}